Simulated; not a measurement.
{"series": "Pairs of F on a site of O with a defect on a site of Hf in polar Hf0.5Zr0.5O2 with its cations ordered, at the charge 0", "what_changes": "the partner", "about": "These values are gathered from the members' own records, and the series may have further members that aren't given here. A pair of members is compared in the methods that have both. The methods disagree on it if two put it in opposite orders, each by more than any stated margin, and it's otherwise too close to tell if one is within that margin. Signs are counted likewise. A percentage is null where the mean size is within the margin. Agreement between methods doesn't show that they're right.", "quantities": [{"quantity": "the relaxation volume, in Å³", "methods_and_checks": ["Plane-wave PAW DFT, from supercells' stresses, with each method on its own lattice. Against measurements, and as a share of their mean size, HSE06 missed the volumes of 12 dopants in Si, Ge, GaAs and diamond by 20% on average, the pressure shifts of 16 levels in Si, Ge, GaAs and InP by 19%, and the traceless dipoles of 6 defects in Si and diamond by 26%, with every clear sign right. Most of those levels' shifts are largely the band's own. No other host was checked, and so no oxide or nitride."], "members": [{"member": "Al on a site of Hf", "HSE06": -1.6, "DD-r²SCAN": -2.0, "r²SCAN": -1.7}, {"member": "Ga on a site of Hf", "HSE06": -0.6, "DD-r²SCAN": -0.9, "r²SCAN": -0.6}, {"member": "La on a site of Hf", "HSE06": 13.7, "DD-r²SCAN": 13.7, "r²SCAN": 13.9}, {"member": "Sc on a site of Hf", "HSE06": 0.4, "DD-r²SCAN": 0.3, "r²SCAN": 0.4, "HSEsol": 0.2}, {"member": "Ti on a site of Hf", "HSE06": -1.0, "DD-r²SCAN": -1.3, "r²SCAN": -1.2}, {"member": "W on a site of Hf", "HSE06": 3.6, "DD-r²SCAN": 3.5, "r²SCAN": 3.4}, {"member": "Y on a site of Hf", "HSE06": 6.8, "DD-r²SCAN": 6.7, "r²SCAN": 6.9}], "agreement": {"margin": 0.7, "all methods": {"on_each_member's_sign": {"agree": 5, "disagree": 0, "too_close_to_tell": 2}, "on_each_pair's_order": {"agree": 19, "disagree": 0, "too_close_to_tell": 2}}, "DD-r²SCAN against HSE06": {"on_each_member's_sign": {"agree": 5, "disagree": 0, "too_close_to_tell": 2}, "on_each_pair's_order": {"agree": 19, "disagree": 0, "too_close_to_tell": 2}, "mean_difference": -0.186, "mean_absolute_difference_as_percent_of_the_mean_size": 4.7, "mean_absolute_difference_in_changes_between_members_as_percent_of_their_mean_size": 2.7}, "r²SCAN against HSE06": {"on_each_member's_sign": {"agree": 5, "disagree": 0, "too_close_to_tell": 2}, "on_each_pair's_order": {"agree": 19, "disagree": 0, "too_close_to_tell": 2}, "mean_difference": -0.0286, "mean_absolute_difference_as_percent_of_the_mean_size": 2.9, "mean_absolute_difference_in_changes_between_members_as_percent_of_their_mean_size": 2.9}}}]}